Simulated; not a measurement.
{"material": "P4₂/mnm RuO₂(101) on Pnnm FeAs₂(010)", "family": "metals on semiconductors and insulators", "design": {"substrate": "FeAs2", "film": "RuO2", "fit": 1}, "method": "One abrupt interface between two stoichiometric slabs in vacuum, at 0 K, with the film strained to the substrate. Indices are on the axes of each space group's standard setting. Each crystal was relaxed beforehand in r²SCAN+rVV10 in VASP. The learned potential PET-MAD ranked its faces and endings, and with D3 chose the arrangement, and but for magnetic metals and some other magnets set the film's thinning and inner displacements and each slab's far face, which DFT holds as they are. r²SCAN+rVV10 in our DFT code (PAW, 480 eV, dipole correction) relaxed up to 6 Å on each side of the interface, and the same atoms of each slab alone, for up to three pairs of endings. The values are those of the pair with the highest work of separation less the cost of its two cuts, which is the potential's less what the bare slabs gain in DFT. Band edges are those of the unstrained bulk crystals in HSE06, plus any spin–orbit shift from r²SCAN in VASP, lined up by the atoms' potentials in each slab's middle, and followed to the interface along any field there.", "check_against_measurements": {"summary": "The barriers were compared with published measurements on 249 pairs, whatever face was measured and with a pair's two barriers related by its measured gap, and were 0.45 eV off for electrons and 0.53 for holes (root mean square), with the largest misses on wide gaps. Their differences between two substrates under one metal beat predicting none, though for electrons only narrowly without the gaps of over 5 eV, but those between two metals on one substrate didn't: they were 0.44 eV off against 0.38, though 70% of those measured at 0.2 eV or more had the right sign. The works were compared with those of 62 pairs, mostly from liquid drops on ceramics or glass and then raised by 28% (the median by which the solid metals' calculated surface energies exceed their liquids' measured surface tensions), and were 0.76 J/m² too high on average, most of all on nitrides, SiC and diamond, and their differences were worse than predicting none (1.04 against 0.54 J/m²). The dipole is unchecked. Where two metals' barriers were calculated to differ by 0.65 eV or more, the measured difference was typically a third of that, so a ranking of metals is the calculation's, and may not hold in real contacts. The 25 electron barriers that were calculated at 0.6 eV or less, with 1.5 eV or more for holes, were 0.5 eV too low on average. About a fifth of the library was added after this comparison: most of its magnets, ordered alloys and semimetals, every crystal of over 24 atoms, and those with Pr, Nd or a noble gas. Eleven electron barriers with those metals, seven of them Cr's, were then 0.77 eV off, or 0.43 without Cr on BN, which was 2.2 eV too low. Three more were stopped unfinished.", "properties": {"electron barrier": {"bar": "missed, with an error in a change of substrate of 0.63 eV, against a bar of 0.40 and 1.31 for predicting no change", "least_change_taken_as_resolved": "0.65 eV"}, "hole barrier": {"bar": "missed, with an error in a change of substrate of 0.80 eV, against a bar of 0.40 and 1.71 for predicting no change", "least_change_taken_as_resolved": "0.8 eV"}}, "failed": {"a barrier's change between two metals on one substrate": "an error of 0.44 eV, against a bar of 0.40 and 0.38 for predicting no change", "work of separation": "an error in a change of 1.04 J/m², against a bar of 0.45 and 0.54 for predicting no change"}}, "known_limit": "Against measurements of liquid metals on crystals with a gap, this method's works of separation did worse than predicting no change. They are those of ideal, clean faces, and can be many times the measured ones, above all on diamond, SiC and nitrides.", "warnings": ["FeAs₂ is taken to have no magnetic order, and so has no spin here, whether or not r²SCAN would give it a moment.", "Nothing tests how far the two crystals would react in time, or whether this interface could be grown. Other faces, endings or oxygen contents can give very different values."], "caution": "Some of these results are doubtful; see the notes after them.", "substrate": {"formula": "FeAs2", "space_group": "Pnnm", "lattice_lengths_A": [5.241, 5.952, 2.864], "face": "(010)", "cells_in_the_ending": 1, "outer_planes_before_relaxing": "As, Fe at 0.8 Å, As at 1.6 Å, As at 3.0 Å", "on_the_relaxed_bare_face": "each element's outermost atom lies at a depth of 0.0 Å for As and 1.0 Å for Fe", "hse06_gap_eV": 1.32, "r2scan_rvv10_gap_without_spin_orbit_coupling_eV": 0.52, "spin_orbit_coupling_included": true, "bare_ionisation_energy_eV": 5.91, "bare_electron_affinity_eV": 4.58}, "film": {"formula": "RuO2", "space_group": "P4_2/mnm", "lattice_lengths_A": [4.469, 4.469, 3.11], "face": "(101)", "cells_in_the_ending": 1, "outer_planes_before_relaxing": "O₂, Ru₂ at 0.8 Å, O₂ at 1.6 Å, O₂ at 2.6 Å", "on_the_relaxed_bare_face": "each element's outermost atom lies at a depth of 0.0 Å for O and 0.8 Å for Ru", "note": "The lattice lengths are the unstrained crystal's, and the bare levels the strained film's.", "bare_work_function_eV": 5.42}, "fit": "2 cells of RuO₂(101) on 3 of FeAs₂(010), with [10-1] along [100], in 45.0 Å² and 132 atoms; the film is strained by −3.7% and −3.9% in the plane and +3.3% along its normal", "values": {"electron_barrier_eV": 0.35, "hole_barrier_eV": 0.97, "work_of_separation_J_per_m2": 1.4, "shortest_distance_across_A": 1.77, "interface_dipole_eV": 0.49}, "standard_errors": {"electron_barrier_eV": 0.2, "hole_barrier_eV": 0.2, "interface_dipole_eV": 0.2}, "definitions": {"electron_barrier_eV": "The substrate's conduction edge less the Fermi level.", "hole_barrier_eV": "The Fermi level less the substrate's valence edge.", "work_of_separation_J_per_m2": "The energy to part the interface into two relaxed slabs, with the film still strained.", "shortest_distance_across_A": "The shortest distance between an atom of the substrate and one of the film.", "interface_dipole_eV": "How far joining raises the film's levels against the substrate's, from where a common vacuum level puts them.", "standard_errors": "Rough allowances for tied endings, a field in a slab, charge in r²SCAN's bands or a semimetal's gap on the k-mesh. They aren't statistical, and leave out the method's own error."}, "search": ["the learned potential PET-MAD, with D3's dispersion, relaxed 32 placings, and has a work of separation of 1.58 J/m² for this one", "FeAs₂ ends, before relaxing and in one cell of its face, in As, Fe at 0.8 Å, As at 1.6 Å, As at 3.0 Å", "RuO₂ ends, before relaxing and in one cell of its face, in O₂, Ru₂ at 0.8 Å, O₂ at 1.6 Å, O₂ at 2.6 Å"], "other_endings": [], "bonding": "shortest distance across 1.77 Å (O–As, the film's atom first); contacts within 1.17 times their covalent radii and 0.7 Å of both atoms' shortest: O–As 4.4 per nm² at 1.77–1.88 Å, O–Fe 4.4 per nm² at 2.00–2.01 Å, Ru–As 4.4 per nm² at 2.37–2.55 Å", "structure": {"cell_A": [[0.0, 5.241, 0.0], [-8.591, 0.0, 0.0], [0.0, 0.0, 50.4]], "symbols": "As Fe As As Fe As As Fe As As Fe As As Fe As As Fe As As Fe As As Fe As As Fe As As Fe As As Fe As As Fe As As Fe As As Fe As As Fe As As Fe As As Fe As As Fe As As Fe As As Fe As As Fe As As Fe As As Fe As As Fe As O O Ru Ru O O O O Ru Ru O O O O Ru Ru O O O O Ru Ru O O O O Ru Ru O O O O Ru Ru O O O O Ru Ru O O O O Ru Ru O O O O Ru Ru O O O O Ru Ru O O", "substrate_atoms": 72, "positions_from_the_learned_potential_A": [[-5.72, 4.29, 7.26], [-4.3, 2.69, 8.22], [-5.72, 0.96, 8.9], [-4.29, 3.56, 10.29], [-5.72, 0.0, 11.08], [-4.29, 1.67, 11.89], [-5.73, 4.31, 13.21], [-4.3, 2.62, 14.03], [-5.73, 0.94, 14.85], [-4.3, 3.56, 16.19], [-5.73, 0.0, 17.01], [-4.3, 1.69, 17.83], [-5.73, 4.31, 19.17], [-4.3, 2.62, 19.98], [-5.73, 0.94, 20.8], [-4.3, 3.56, 22.14], [-5.73, 0.0, 22.96], [-4.3, 1.69, 23.78], [-5.75, 4.3, 25.11], [-4.32, 2.62, 25.89], [-5.76, 0.92, 26.76], [-4.31, 3.69, 27.91], [-5.59, 5.23, 29.02], [-4.22, 1.75, 29.26], [-2.86, 4.29, 7.26], [-1.43, 2.69, 8.22], [-2.86, 0.96, 8.9], [-1.43, 3.56, 10.29], [-2.86, 0.0, 11.08], [-1.43, 1.67, 11.89], [-2.86, 4.31, 13.21], [-1.43, 2.62, 14.03], [-2.86, 0.94, 14.85], [-1.43, 3.56, 16.19], [-2.86, 0.0, 17.01], [-1.43, 1.69, 17.83], [-2.86, 4.31, 19.17], [-1.43, 2.62, 19.98], [-2.86, 0.94, 20.8], [-1.43, 3.56, 22.14], [-2.86, 0.0, 22.96], [-1.43, 1.69, 23.78], [-2.86, 4.26, 25.05], [-1.42, 2.62, 25.91], [-2.85, 0.92, 26.61], [-1.42, 3.62, 28.02], [-2.87, 0.01, 28.68], [-1.62, 1.7, 29.48], [-8.59, 4.29, 7.26], [-7.16, 2.69, 8.22], [-8.59, 0.96, 8.9], [-7.16, 3.56, 10.29], [-8.59, 0.0, 11.08], [-7.16, 1.67, 11.89], [0.0, 4.31, 13.21], [-7.16, 2.62, 14.03], [0.0, 0.94, 14.85], [-7.16, 3.56, 16.19], [0.0, 0.0, 17.01], [-7.16, 1.69, 17.83], [0.0, 4.31, 19.17], [-7.16, 2.62, 19.98], [0.0, 0.94, 20.8], [-7.16, 3.56, 22.14], [0.0, 0.0, 22.96], [-7.16, 1.69, 23.78], [-8.58, 4.31, 25.12], [-7.16, 2.62, 25.98], [-8.57, 0.92, 26.76], [-7.16, 3.6, 28.21], [-0.09, 0.04, 28.95], [-7.25, 1.69, 29.8], [-7.0, 1.82, 43.14], [-6.5, 4.45, 43.14], [-5.77, 2.94, 42.34], [-7.73, 0.32, 42.34], [-0.06, 3.98, 41.52], [-0.56, 1.36, 41.52], [-7.02, 0.17, 40.55], [-6.48, 2.8, 40.55], [-5.66, 1.23, 39.73], [-7.85, 3.85, 39.73], [-0.03, 2.27, 38.89], [-0.59, 4.89, 38.89], [-7.06, 3.74, 37.9], [-6.44, 1.12, 37.9], [-5.68, 4.76, 37.09], [-7.82, 2.14, 37.09], [-0.02, 0.56, 36.29], [-0.59, 3.19, 36.25], [-7.0, 2.0, 35.31], [-6.48, 4.61, 35.3], [-5.66, 3.05, 34.43], [-7.82, 0.45, 34.5], [-0.05, 4.12, 33.64], [-0.6, 1.47, 33.69], [-7.02, 0.31, 32.74], [-6.47, 2.91, 32.65], [-5.74, 1.3, 31.77], [-7.8, 4.05, 31.91], [-8.44, 2.43, 31.06], [-0.43, 5.05, 30.86], [-2.7, 1.82, 43.14], [-2.2, 4.45, 43.14], [-1.48, 2.94, 42.34], [-3.43, 0.32, 42.34], [-4.36, 3.98, 41.52], [-4.85, 1.36, 41.52], [-2.72, 0.17, 40.55], [-2.19, 2.8, 40.55], [-1.36, 1.23, 39.73], [-3.55, 3.85, 39.73], [-4.32, 2.27, 38.89], [-4.88, 4.89, 38.89], [-2.76, 3.74, 37.9], [-2.15, 1.12, 37.9], [-1.38, 4.76, 37.09], [-3.53, 2.14, 37.09], [-4.33, 0.57, 36.26], [-4.87, 3.19, 36.26], [-2.73, 2.01, 35.29], [-2.19, 4.63, 35.28], [-1.4, 3.06, 34.43], [-3.52, 0.45, 34.43], [-4.34, 4.13, 33.6], [-4.87, 1.49, 33.61], [-2.73, 0.31, 32.61], [-2.19, 2.93, 32.59], [-1.35, 1.34, 31.82], [-3.55, 4.02, 31.8], [-4.27, 2.33, 30.94], [-5.03, 4.91, 30.87]], "relaxed_positions_A": [[-5.72, 4.29, 7.26], [-4.3, 2.69, 8.22], [-5.72, 0.96, 8.9], [-4.29, 3.56, 10.29], [-5.72, 0.0, 11.08], [-4.29, 1.67, 11.89], [-5.73, 4.31, 13.21], [-4.3, 2.62, 14.03], [-5.73, 0.94, 14.85], [-4.3, 3.56, 16.19], [-5.73, 0.0, 17.01], [-4.3, 1.69, 17.83], [-5.73, 4.31, 19.17], [-4.3, 2.62, 19.98], [-5.73, 0.94, 20.8], [-4.3, 3.56, 22.14], [-5.73, 0.0, 22.96], [-4.3, 1.69, 23.78], [-5.75, 4.31, 25.12], [-4.33, 2.63, 25.91], [-5.77, 0.94, 26.78], [-4.32, 3.7, 27.95], [-5.56, 5.27, 29.07], [-4.23, 1.79, 29.3], [-2.86, 4.29, 7.26], [-1.43, 2.69, 8.22], [-2.86, 0.96, 8.9], [-1.43, 3.56, 10.29], [-2.86, 0.0, 11.08], [-1.43, 1.67, 11.89], [-2.86, 4.31, 13.21], [-1.43, 2.62, 14.03], [-2.86, 0.94, 14.85], [-1.43, 3.56, 16.19], [-2.86, 0.0, 17.01], [-1.43, 1.69, 17.83], [-2.86, 4.31, 19.17], [-1.43, 2.62, 19.98], [-2.86, 0.94, 20.8], [-1.43, 3.56, 22.14], [-2.86, 0.0, 22.96], [-1.43, 1.69, 23.78], [-2.86, 4.27, 25.06], [-1.42, 2.62, 25.93], [-2.87, 0.93, 26.62], [-1.44, 3.63, 28.04], [-2.89, 0.05, 28.71], [-1.61, 1.71, 29.5], [-8.59, 4.29, 7.26], [-7.16, 2.69, 8.22], [-8.59, 0.96, 8.9], [-7.16, 3.56, 10.29], [-8.59, 0.0, 11.08], [-7.16, 1.67, 11.89], [0.0, 4.31, 13.21], [-7.16, 2.62, 14.03], [0.0, 0.94, 14.85], [-7.16, 3.56, 16.19], [0.0, 0.0, 17.01], [-7.16, 1.69, 17.83], [0.0, 4.31, 19.17], [-7.16, 2.62, 19.98], [0.0, 0.94, 20.8], [-7.16, 3.56, 22.14], [0.0, 0.0, 22.96], [-7.16, 1.69, 23.78], [-8.58, 4.31, 25.13], [-7.16, 2.62, 25.99], [-8.59, 0.93, 26.78], [-7.16, 3.62, 28.28], [-0.14, 0.05, 28.94], [-7.27, 1.67, 29.81], [-6.98, 1.77, 43.17], [-6.48, 4.4, 43.17], [-5.75, 2.89, 42.37], [-7.71, 0.27, 42.37], [-0.04, 3.93, 41.56], [-0.54, 1.31, 41.56], [-7.0, 0.12, 40.58], [-6.47, 2.75, 40.58], [-5.64, 1.18, 39.77], [-7.83, 3.8, 39.77], [-0.01, 2.22, 38.92], [-0.57, 4.84, 38.92], [-7.04, 3.69, 37.93], [-6.42, 1.07, 37.93], [-5.66, 4.71, 37.12], [-7.81, 2.09, 37.12], [-0.01, 0.51, 36.31], [-0.57, 3.14, 36.29], [-6.98, 1.96, 35.33], [-6.46, 4.57, 35.33], [-5.65, 3.01, 34.46], [-7.8, 0.4, 34.51], [-0.02, 4.08, 33.67], [-0.57, 1.43, 33.71], [-7.02, 0.28, 32.72], [-6.44, 2.87, 32.67], [-5.72, 1.26, 31.79], [-7.79, 4.0, 31.93], [-8.42, 2.35, 31.13], [-0.45, 4.99, 30.91], [-2.69, 1.77, 43.17], [-2.19, 4.4, 43.17], [-1.46, 2.89, 42.37], [-3.42, 0.27, 42.37], [-4.34, 3.93, 41.56], [-4.83, 1.31, 41.56], [-2.7, 0.12, 40.58], [-2.17, 2.75, 40.58], [-1.34, 1.18, 39.77], [-3.53, 3.8, 39.77], [-4.3, 2.22, 38.92], [-4.87, 4.84, 38.92], [-2.75, 3.69, 37.93], [-2.13, 1.07, 37.93], [-1.36, 4.71, 37.12], [-3.51, 2.09, 37.12], [-4.32, 0.52, 36.28], [-4.85, 3.14, 36.29], [-2.71, 1.96, 35.32], [-2.18, 4.59, 35.32], [-1.38, 3.01, 34.47], [-3.51, 0.4, 34.47], [-4.32, 4.09, 33.62], [-4.85, 1.45, 33.64], [-2.73, 0.27, 32.63], [-2.16, 2.9, 32.66], [-1.37, 1.31, 31.83], [-3.5, 3.97, 31.83], [-4.25, 2.32, 30.98], [-4.96, 4.91, 30.94]], "largest_force_eV_per_A": 0.061}, "notes_on_the_results": {"warnings": ["Alone, the slab of FeAs₂ has states deep in its gap, as a face that isn't fully reconstructed does. Its bare levels, the dipole and the work may therefore be far from a real surface's, and so may the line-up where the crystals hardly bond.", "The Fermi level has reached r²SCAN's own conduction band, whose carriers hold it back, so the barriers are less sure. The edges are read just behind the relaxed atoms."]}, "run_times": ["structure search with the learned potential PET-MAD and D3 (132 atoms): 206 s on 16 vCPUs (Intel Xeon).", "r²SCAN+rVV10 potentials and edges of a bulk crystal in our DFT code (6 atoms): 11 s on 16 vCPUs (AMD EPYC).", "HSE06 band edges of a bulk crystal in our DFT code (6 atoms): 8 s on 16 vCPUs (AMD EPYC).", "r²SCAN+rVV10 relaxation of a slab in our DFT code, 3 runs (60 to 132 atoms): 81 to 750 s each on 16 vCPUs (AMD EPYC, Intel Xeon).", "r²SCAN+rVV10 single point of a slab in our DFT code, 3 runs (60 to 132 atoms): 64 to 704 s each on 16 vCPUs (Intel Xeon)."]}